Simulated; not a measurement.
{"formula": "BiRhO3", "space_group": "Cmcm", "property": "elastic stiffness", "method": {"name": "r²SCAN, from the stresses under strains of about 1% with the atoms relaxed, at 0 K", "program": "dft", "known_error": "In our tests of r²SCAN on semiconductors and insulators without moments, the bulk modulus was typically 6% from the measured one (167 crystals), and the shear modulus 4%, mostly too high (57)."}, "notes": ["The constants are the independent ones, in Voigt's notation, with x along a and y in the plane of a and b.", "The first three moduli are a polycrystal's, as Hill's means of Reuss's and Voigt's bounds, and they give the sound speeds and the Debye temperature. The hydrostatic bulk modulus is a single crystal's, in the limit of zero pressure. The minimum conductivity is Cahill's estimate of what vibrations alone would carry in the same solid fully disordered, at high temperature, and isn't the crystal's.", "An elastically stable crystal can still have unstable vibrations.", "The values leave out spin–orbit coupling."], "caution": "The crystal's structure or ground state is in some doubt; see the notes after the results.", "structure": {"cell": {"a": 3.274, "b": 9.931, "c": 7.494}, "sites": [["Bi", "4c", 0, 0.2615, 0.25], ["Rh", "4a", 0, 0, 0], ["O", "4c", 0, 0.9196, 0.25], ["O", "8f", 0, 0.3715, 0.5292]], "relaxed_in": "r²SCAN", "starting_structure": "a guess, made by putting other elements into another crystal's structure, and relaxing or resizing it with learned potentials"}, "values": {"bulk_modulus_GPa": 152, "shear_modulus_GPa": 65.3, "young_modulus_GPa": 171, "poisson_ratio": 0.31, "elastically_stable": true, "elastic_constants_GPa": {"C11": 325, "C12": 87.5, "C13": 98.2, "C22": 204, "C23": 105, "C33": 284, "C44": 84.8, "C55": 68.0, "C66": 30.1}, "density_g_per_cm3": 9.81, "hydrostatic_bulk_modulus_GPa": 150, "bulk_modulus_bounds_GPa": [150, 155], "shear_modulus_bounds_GPa": [59.3, 71.4], "universal_anisotropy_index": 1.1, "bulk_over_shear_modulus": 2.33, "young_moduli_along_x_y_z_GPa": [275, 156, 220], "linear_compressibilities_along_x_y_z_per_TPa": [1.67, 3.3, 1.73], "longitudinal_sound_speed_km_per_s": 4.94, "transverse_sound_speed_km_per_s": 2.58, "mean_sound_speed_km_per_s": 2.89, "debye_temperature_K": 374, "minimum_lattice_thermal_conductivity_W_per_m_K": 1.1}, "ground_state": {"method": "r²SCAN", "program": "dft", "energy_above_hull_meV_per_atom": 1, "magnetic_order": "none"}, "notes_on_the_results": {"notes": ["The remaining notes are on the crystal's structure and ground state.", "In our tests on compounds of Rh, Ir, Pd, Pt or Au with oxygen or a halogen, so narrow a gap in r²SCAN was typically 45 to 65% narrower than HSE06's, which may itself be too wide."]}, "run_times": {"this_property": ["r²SCAN relaxation in a fixed cell for the elastic constants, 7 runs (10 atoms, 432 k-points): from 4 s (1 step) to 29 s (4 steps) on 16 vCPUs, summing to 95 s.", "r²SCAN single point for the elastic constants (10 atoms, 432 k-points): 13 s on 4 vCPUs (Intel Xeon).", "Together these used 26 vCPU-minutes."]}}